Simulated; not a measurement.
{"title": "Electromigration barriers: the Al antisite with a vacancy in Pt2Al3", "crystal": {"formula": "Pt2Al3", "structure": "space group P-3m1", "space group": "P-3m1 (164)", "r²SCAN conventional cell's edges in Å, and its angles": [4.212, 4.212, 5.192, 90.0, 90.0, 120.0]}, "method": "Plane-wave PAW DFT in our DFT code, in a periodic cell of 135 sites, at the perfect crystal's lattice at 0 K, with no spin–orbit coupling or zero-point energy. The learned potential PET-MAD proposed the starting structures, and gives none of the values. Structures and vibrations are r²SCAN's, without spin, with 0.25 eV of Gaussian smearing and k-points about 0.25 Å⁻¹ apart. Energies are single points on an interpolated mesh that is three times as fine, extrapolated from 0.15 eV of smearing to none, each with a search for lower electronic and magnetic states at 0.40 Å⁻¹. PBEsol and RPBE take those structures, scaled to their own volumes of the crystal. The smooth cutoff's middle is 570 eV in r²SCAN and 360 eV in the others. Each energy is corrected to zero pressure, by r²SCAN's stress and bulk modulus. The vibrations of form 2, form 3 and the saddle of hop 14 were run separately, in 90 minutes on an H100, and aren't among its listed runs.", "lab_check": "This method missed its lab check. The main method differed from the measured values of 12 energies of vacancies' formation and migration by 12% on average; 5 elements' activation energies of self-diffusion by 3% on average; 5 elements' diffusion coefficients at high temperatures by a factor of 6.9 on average (all too low); 7 tracers' activation energies in compounds by 27% on average (5 too high); and 4 tracers' diffusion coefficients in compounds by a factor of 110 on average (all too low). Those are in Al, Co, Cu, Mo, MoSi2, Ni2Si, Ni3Al, NiAl, TiAl and W, and we found no firm value for Ru, Rh or Ir. Only the compounds' tracers were outside our limits. Compounds were taken as exactly stoichiometric, though a slight excess of one element can move their energies by more than these misses.", "our_tests": "In r²SCAN, in five or six crystals of high symmetry, cells of over twice the size moved 24 single defects' formation energies by 2% on average (0.13 eV at most), and 10 vacancies' barriers by 2% (0.08 eV). One of those cells' 9 searches for an interstitial missed its lowest form, by 0.2 eV. Denser k-points moved such energies by under 1% on average, and prefactors by up to threefold. A second search, on another potential, repeated 20 of 20 defects' barriers, and VASP's single points differed on 13 by under 1% on average (0.04 eV at most). A search can still miss a lower form or route. ", "about": "As this defect travels it carries 1 Al atom with it and 2 Pt atoms the other way. A migration barrier is the highest saddle of the lowest route found on which the defect advances without end, over the lowest form that has the same atoms, which needn't lie on that route. How much it carries depends on its number too, so the activation energy adds its formation energy, with atoms taken from or given to the bulk. That is an effective energy at 300 °C, with the chemical potentials that the bulk's single defects set at the exact composition. Rates are from classical harmonic transition-state theory, with the forms in equilibrium with each other, and are poor for barriers under about 0.15 eV. All methods use r²SCAN's vibrations of all the free atoms, in which any mode under 1.0 THz counts as that, but for a saddle's unstable one. Diffusion is that of a walk on the listed hops. A hop with no prefactor of its own takes that of r²SCAN's limiting one, and a form with no vibrations of its own takes the entropy of r²SCAN's lowest. The walk's count of parallel paths can be threefold off. The temperatures stand for a working chip, an accelerated test and the hottest step in making its wiring, at zero pressure. The current's force isn't calculated here. Lengths are in Å, volumes in Å³, charges in e and moments in μB. Directions have three indices. Bader charges are rough, and are left out where the program found their basins unstable.", "search": {"about": "The potential tried hops of near atoms of either element into an empty site, and of two in a chain where one alone fell back. The defect had to stay within about 5 Å across, with at most three further misplaced atoms or empty sites. It sought no saddle over 7 eV. r²SCAN screened the likely hops by single points, and refined the lowest routes by climbing-image elastic bands.", "on the potential": {"forms": 289, "elastic bands": 667}, "in r²SCAN": {"single points": 49, "relaxations": 17, "elastic bands": 22}}, "effective formation energy of its lowest form, eV": {"r²SCAN": 3.31, "PBEsol": 3.02, "RPBE": 2.84, "spread": "0.47 eV, or 15% of their mean size"}, "binding energy of form 1 against its parts far apart (Pt vacancy and Al on Pt's site), in eV, positive if bound": {"r²SCAN": 0.16, "PBEsol": 0.17, "RPBE": 0.16}, "supercell": [[12.636, 0.0, 0.0], [-6.318, 10.9431, 0.0], [0.0, 0.0, 15.5747]], "perfect crystal, in r²SCAN": {"Al": {"mean Bader charge": 2.13, "mean Bader volume": 5.7}, "Pt": {"mean Bader charge": -3.2, "mean Bader volume": 31.3}}, "forms, with energies over each method's lowest": [{"form": 1, "energy, eV": {"r²SCAN": 0.0, "PBEsol": 0.0, "RPBE": 0.0}, "in r²SCAN": {"parts": [{"part": "Pt vacancy", "neighbours": {"Al": "1 at 2.05, 1 at 2.42, 2 at 2.58, 1 at 2.63, 1 at 2.65, 2 at 2.71", "Pt": "3 at 2.96"}, "neighbours in the perfect cell": {"Al": "1 at 2.50, 3 at 2.58, 3 at 2.62, 1 at 2.69", "Pt": "3 at 2.98"}, "neighbours' mean Bader charges": {"Al": 1.9, "Pt": -3.66}}, {"part": "Al on Pt's site", "neighbours": {"Al": "1 at 2.63, 1 at 2.67, 2 at 2.72, 2 at 2.80, 1 at 2.90, 1 at 2.95", "Pt": "2 at 2.69, 1 at 2.86"}, "Bader charge": 0.54, "Bader volume": 15.3}], "the parts' distances from each other, from an antisite's lattice site": [5.16], "structure": {"elements, in order": "Al82Pt52", "positions": [[0.0148, -0.0916, -0.1426], [0.0118, 2.4388, 3.3607], [2.2603, 1.1339, 1.862], [0.0044, -0.0025, 5.2033], [0.0003, 2.432, 8.5416], [2.1098, 1.2141, 7.0223], [-0.0018, -0.003, 10.3827], [-0.0039, 2.4295, 13.6369], [2.0996, 1.201, 12.2211], [-2.1779, 3.7064, -0.1425], [-2.1317, 6.0888, 3.3764], [0.006, 5.0379, 1.8621], [-2.106, 3.6528, 5.2035], [-2.1101, 6.082, 8.5595], [0.0003, 4.8677, 7.0223], [-2.1095, 3.6477, 10.3828], [-2.1097, 6.0893, 13.7562], [-0.0159, 4.8656, 12.2211], [-4.2044, 7.2997, -0.0041], [-4.2167, 9.7002, 3.3764], [-2.0963, 8.5169, 1.8354], [-4.2144, 7.2941, 5.2026], [-4.2119, 9.7225, 8.5595], [-2.1035, 8.5128, 7.0283], [-4.2301, 7.285, 10.4029], [-4.2053, 9.719, 13.7563], [-2.0996, 8.5149, 12.2146], [4.2184, -0.005, -0.0113], [4.2398, 2.4612, 3.3576], [6.3321, 1.2029, 1.8318], [4.2113, 0.0039, 5.1875], [4.2099, 2.4302, 8.553], [6.3186, 1.2124, 7.0218], [4.2082, 0.0008, 10.3796], [4.2378, 2.3377, 13.7344], [6.3376, 1.199, 12.2002], [2.4977, 3.8739, -0.3315], [2.1451, 6.0889, 3.3577], [4.2122, 4.8638, 1.7651], [2.1145, 3.6526, 5.198], [2.1037, 6.0785, 8.553], [4.2098, 4.8623, 7.025], [2.1042, 3.6466, 10.3658], [2.038, 6.1488, 13.7345], [4.1502, 4.828, 12.2894], [-0.0011, 7.3034, -0.0114], [0.0027, 9.7288, 3.3673], [2.1018, 8.53, 1.8319], [0.003, 7.2929, 5.1876], [-0.0071, 9.7231, 8.5547], [2.1033, 8.5136, 7.0218], [-0.0012, 7.2917, 10.3796], [0.013, 9.7346, 13.7467], [2.1012, 8.5366, 12.2003], [8.4306, 0.0038, -0.0241], [8.4119, 2.4483, 3.3669], [10.4366, 1.1619, 1.8497], [8.4307, 0.0039, 5.1861], [8.4234, 2.4285, 8.5522], [10.5315, 1.2167, 7.0184], [8.4261, 0.0012, 10.3697], [8.415, 2.4266, 13.745], [10.5197, 1.2099, 12.2243], [6.2852, 3.6667, 0.1056], [6.3098, 6.0748, 3.3455], [8.431, 4.8653, 1.8336], [6.3165, 3.6513, 5.1945], [6.3101, 6.075, 8.5623], [8.4224, 4.8646, 7.0293], [6.3114, 3.6402, 10.3793], [6.3448, 6.095, 13.7452], [8.4257, 4.8571, 12.2073], [4.212, 7.2573, 0.1055], [4.2201, 9.7085, 3.3669], [6.323, 8.5165, 1.8336], [4.2144, 7.2923, 5.1946], [4.2089, 9.7283, 8.5521], [6.3181, 8.5095, 7.0293], [4.2022, 7.2934, 10.3792], [4.203, 9.7219, 13.7451], [6.3133, 8.516, 12.2073], [0.1051, 2.4925, 0.6893], [2.1028, 1.2216, 4.3143], [0.0045, 2.4343, 6.0523], [2.1074, 1.2133, 9.519], [-0.0024, 2.4304, 11.211], [2.0312, 1.3235, 14.7928], [-2.109, 6.0869, 0.8657], [0.0033, 4.8581, 4.3146], [-2.1043, 6.0799, 6.0581], [-0.0015, 4.8661, 9.519], [-2.1065, 6.0768, 11.2634], [0.0559, 4.7451, 14.7926], [-4.207, 9.7208, 0.8658], [-2.1042, 8.5123, 4.3285], [-4.2108, 9.7286, 6.0579], [-2.1152, 8.5061, 9.5303], [-4.2146, 9.7281, 11.2635], [-2.0983, 8.5156, 14.7103], [4.2335, 2.4367, 0.8383], [6.3222, 1.2182, 4.3286], [4.2107, 2.4318, 6.0513], [6.3142, 1.217, 9.5211], [4.2058, 2.4261, 11.2653], [6.3259, 1.2364, 14.6997], [2.1208, 6.0956, 0.8385], [4.218, 4.8671, 4.3083], [2.1054, 6.0783, 6.0514], [4.2036, 4.8587, 9.5338], [2.098, 6.0771, 11.2651], [0.0063, 9.7308, 0.8635], [2.1101, 8.5138, 4.3287], [-0.0006, 9.7269, 6.0581], [2.1051, 8.5075, 9.521], [-0.0019, 9.726, 11.2461], [2.1277, 8.5078, 14.6999], [8.4333, 2.4372, 0.8628], [10.5471, 1.2259, 4.3108], [8.4308, 2.4323, 6.0533], [10.5295, 1.2155, 9.5113], [8.431, 2.4256, 11.2532], [10.6219, 1.2689, 14.7861], [6.312, 6.076, 0.8237], [8.4186, 4.8672, 4.3292], [6.3174, 6.0791, 6.0622], [8.4144, 4.8622, 9.5302], [6.2778, 6.0563, 11.2782], [8.3748, 4.861, 14.6984], [4.2213, 9.7326, 0.8629], [6.3184, 8.5049, 4.3291], [4.2159, 9.733, 6.0531], [6.3121, 8.5037, 9.5301], [4.2102, 9.7363, 11.2532], [6.2911, 8.47, 14.6986]]}}}, {"form": 2, "energy, eV": {"r²SCAN": 0.06, "PBEsol": 0.08, "RPBE": 0.06}, "in r²SCAN": {"parts": ["Pt vacancy", "Al on Pt's site"], "the parts' distances from each other, from an antisite's lattice site": [4.23], "its vibrations' entropy over form 1's, with thermal expansion, in k": 0.0, "its share of these defects at 300 °C": 0.19}}, {"form": 3, "energy, eV": {"r²SCAN": 0.14, "PBEsol": 0.15, "RPBE": 0.14}, "in r²SCAN": {"parts": ["Pt vacancy", "Al on Pt's site"], "the parts' distances from each other, from an antisite's lattice site": [4.21], "its vibrations' entropy over form 1's, with thermal expansion, in k": 0.3, "its share of these defects at 300 °C": 0.11}}, {"form": 4, "energy, eV": {"r²SCAN": 0.16, "PBEsol": 0.17, "RPBE": 0.16}, "in r²SCAN": {"parts": ["Pt vacancy", "Al on Pt's site"], "the parts' distances from each other, from an antisite's lattice site": [5.19]}}, {"form": 5, "energy, eV": {"r²SCAN": 0.18, "PBEsol": 0.17, "RPBE": 0.15}, "in r²SCAN": {"parts": ["Pt vacancy", "Al on Pt's site"], "the parts' distances from each other, from an antisite's lattice site": [5.19]}}, {"form": 6, "energy, eV": {"r²SCAN": 0.41, "PBEsol": 0.39, "RPBE": 0.36}, "in r²SCAN": {"parts": ["Pt vacancy", "Al on Pt's site"], "the parts' distances from each other, from an antisite's lattice site": [2.98]}}, {"form": 7, "energy, eV": {"r²SCAN": 0.94, "PBEsol": 0.83, "RPBE": 0.84}, "in r²SCAN": {"parts": ["Pt vacancy", "Pt vacancy", {"part": "Al interstitial", "neighbours": {"Al": "2 at 2.66, 2 at 2.69, 2 at 2.72, 2 at 2.87", "Pt": "2 at 2.78, 2 at 2.81"}}], "the parts' distances from each other": [4.23, 3.07, 3.07]}}, {"form": 8, "energy, eV": {"r²SCAN": 1.04, "PBEsol": 1.09, "RPBE": 0.89}, "in r²SCAN": {"parts": [{"part": "Al vacancy", "site's multiplicity and symmetry": "1, -3m."}, "Al on Pt's site", "Al on Pt's site"], "the parts' distances from each other, from an antisite's lattice site": [2.58, 2.58, 2.98]}}, {"form": 9, "energy, eV": {"r²SCAN": 1.28, "PBEsol": 1.29, "RPBE": 1.12}, "in r²SCAN": {"parts": [{"part": "Al vacancy", "site's multiplicity and symmetry": "2, 3m."}, "Al on Pt's site", "Al on Pt's site"], "the parts' distances from each other, from an antisite's lattice site": [2.5, 2.69, 5.19]}}, {"form": 10, "energy, eV": {"r²SCAN": 1.45, "PBEsol": 1.37, "RPBE": 1.26}, "in r²SCAN": {"parts": ["Pt vacancy", "Al on Pt's site", "Al on Pt's site", {"part": "Pt on Al's site", "site's multiplicity and symmetry": "2, 3m."}], "the parts' distances from each other, from an antisite's lattice site": [4.23, 4.21, 2.62, 4.23, 2.5, 2.62]}}, {"form": 11, "energy, eV": {"r²SCAN": 1.47, "PBEsol": 1.26, "RPBE": 1.32}, "in r²SCAN": {"parts": ["Pt vacancy", "Pt vacancy", {"part": "Al interstitial", "neighbours": {"Al": "1 at 2.63, 2 at 2.67, 2 at 2.74, 1 at 2.76, 1 at 2.82, 1 at 2.95", "Pt": "1 at 2.68, 2 at 2.76, 2 at 3.06"}}], "the parts' distances from each other": [5.19, 3.16, 4.03]}}, {"form": 12, "energy, eV": {"r²SCAN": 1.6, "PBEsol": 1.43, "RPBE": 1.38}, "in r²SCAN": {"parts": ["Pt vacancy", "Pt vacancy", "Al on Pt's site", {"part": "Pt interstitial", "neighbours": {"Al": "1 at 2.48, 1 at 2.53, 2 at 2.65, 1 at 2.69, 1 at 2.70, 1 at 2.77, 1 at 2.79, 1 at 2.83", "Pt": "2 at 3.05, 1 at 3.16"}}], "the parts' distances from each other, from an antisite's lattice site": [4.23, 4.21, 2.94, 4.23, 2.92, 2.77]}}, {"form": 13, "energy, eV": {"r²SCAN": 2.13, "PBEsol": 1.87, "RPBE": 1.8}, "in r²SCAN": {"parts": [{"part": "Al vacancy", "site's multiplicity and symmetry": "1, -3m."}, "Pt vacancy", "Al on Pt's site", "Al on Pt's site", {"part": "Pt interstitial", "neighbours": {"Al": "2 at 2.57, 2 at 2.59, 1 at 2.64, 2 at 2.70, 2 at 2.74", "Pt": "3 at 3.00"}}], "the parts' distances from each other, from an antisite's lattice site": [4.97, 2.58, 2.58, 2.58, 4.23, 4.23, 2.97, 4.21, 2.96, 2.96], "other atoms far off any site, with that distance": [["Al", 0.73], ["Al", 0.71]]}}, {"form": 14, "energy, eV": {"r²SCAN": 2.33, "PBEsol": 2.07, "RPBE": 2.01}, "in r²SCAN": {"parts": ["Pt vacancy", "Pt vacancy", "Al on Pt's site", {"part": "Pt interstitial", "neighbours": {"Al": "2 at 2.51, 2 at 2.61, 1 at 2.69, 2 at 2.72, 1 at 2.74", "Pt": "1 at 2.94, 1 at 2.98, 1 at 3.04, 1 at 3.07"}}], "the parts' distances from each other, from an antisite's lattice site": [4.23, 5.19, 2.95, 2.98, 2.88, 4.17]}}], "hops, with energies likewise": [{"hop": 1, "from form": 6, "to form": 8, "moves": ["Al goes 2.19 Å, from Al's site to Pt's site"], "saddle, eV": {"r²SCAN": 1.14, "PBEsol": 1.13, "RPBE": 0.96}}, {"hop": 2, "from form": 4, "to form": 9, "moves": ["Al goes 2.02 Å along about ⟨001⟩, from Al's site to Pt's site"], "saddle, eV": {"r²SCAN": 1.35, "PBEsol": 1.34, "RPBE": 1.19}}, {"hop": 3, "from form": 5, "to form": 9, "moves": ["Al goes 2.26 Å along about ⟨001⟩, from Al's site to Pt's site"], "saddle, eV": {"r²SCAN": 1.49, "PBEsol": 1.37, "RPBE": 1.21}}, {"hop": 4, "from form": 2, "to form": 7, "moves": ["Al goes 3.15 Å along about ⟨211⟩, from Pt's site to off the sites", "Al swings aside and back"], "saddle, eV": {"r²SCAN": 1.59, "PBEsol": 1.4, "RPBE": 1.38}}, {"hop": 5, "from form": 10, "to form": 10, "moves": ["Al goes 1.95 Å, from Al's site to Pt's site", "Al goes 1.95 Å, from Pt's site to Al's site"], "saddle, eV": {"r²SCAN": 1.62, "PBEsol": 1.56, "RPBE": 1.38}}, {"hop": 6, "from form": 4, "to form": 11, "moves": ["Al goes 3.23 Å along about ⟨12-1⟩, from Pt's site to off the sites", "Al swings aside and back"], "saddle, eV": {"r²SCAN": 2.01, "PBEsol": 1.78, "RPBE": 1.76}}, {"hop": 7, "from form": 12, "to form": 13, "moves": ["Al goes 1.75 Å, from Al's site to Pt's site"], "saddle, eV": {"r²SCAN": 2.17, "PBEsol": 1.89, "RPBE": 1.83}}, {"hop": 8, "from form": 10, "to form": 2, "moves": ["Pt goes 2.55 Å, from Al's site to Pt's site", "Al goes 2.5 Å along about ⟨001⟩, from Pt's site to Al's site"], "saddle, eV": {"r²SCAN": 2.43, "PBEsol": 2.28, "RPBE": 2.03}, "r²SCAN Vineyard prefactor from form 1, THz": 38.0}, {"hop": 9, "from form": 2, "to form": 12, "moves": ["Pt goes 2.91 Å along about ⟨-111⟩, from Pt's site to off the sites"], "saddle, eV": {"r²SCAN": 2.47, "PBEsol": 2.33, "RPBE": 2.14}, "r²SCAN Vineyard prefactor from form 1, THz": 11.0}, {"hop": 10, "from form": 3, "to form": 12, "moves": ["Pt goes 2.89 Å along about ⟨211⟩, from Pt's site to off the sites"], "saddle, eV": {"r²SCAN": 2.59, "PBEsol": 2.5, "RPBE": 2.29}}, {"hop": 11, "from form": 5, "to form": 14, "moves": ["Pt goes 2.87 Å along about ⟨12-1⟩, from Pt's site to off the sites"], "saddle, eV": {"r²SCAN": 2.86, "PBEsol": 2.68, "RPBE": 2.46}}, {"hop": 12, "from form": 6, "to form": 14, "moves": ["Pt goes 2.97 Å along about ⟨211⟩, from Pt's site to off the sites"], "saddle, eV": {"r²SCAN": 3.16, "PBEsol": 2.98, "RPBE": 2.77}}, {"hop": 13, "from form": 4, "to form": 2, "moves": ["Pt goes 2.93 Å along about ⟨-111⟩, from Pt's site to Pt's site"], "saddle, eV": {"r²SCAN": 3.35, "PBEsol": 3.28, "RPBE": 2.98}, "r²SCAN Vineyard prefactor from form 1, THz": 4.0}, {"hop": 14, "from form": 3, "to form": 6, "moves": ["Pt goes 2.91 Å along about ⟨-111⟩, from Pt's site to Pt's site"], "saddle, eV": {"r²SCAN": 3.46, "PBEsol": 3.34, "RPBE": 3.05}, "r²SCAN Vineyard prefactor from form 1, THz": 6.1}], "directions": {"in the basal plane": {"the hops in one period of r²SCAN's route, each in some orientation and sense": [8, 4, 4, 8, 5, 8, 4, 4, 8, 5], "limiting hop": {"r²SCAN": 8, "PBEsol": 8, "RPBE": 8}, "migration barrier, eV": {"r²SCAN": 2.43, "PBEsol": 2.28, "RPBE": 2.03, "spread": "0.40 eV, or 18% of their mean size"}, "form 1 isn't on this route, whose barrier from its own lowest form is, in eV": {"r²SCAN": 2.37, "PBEsol": 2.2, "RPBE": 1.96}, "activation energy, with its formation, eV": {"r²SCAN": 5.74, "PBEsol": 5.3, "RPBE": 4.87, "spread": "0.87 eV, or 16% of their mean size"}, "r²SCAN migration volume": 3.2, "rates": {"r²SCAN unstable mode, i THz": 2.0, "r²SCAN Vineyard prefactor from form 1, in the fixed cell, THz": 38.0, "prefactor with thermal expansion, as used, THz": 130.0, "log10 of the passages over one such saddle each way, per second, over the number of defects in the lowest form": {"100 °C": {"r²SCAN": -18.7, "PBEsol": -16.7, "RPBE": -13.3, "spread": 5.4}, "300 °C": {"r²SCAN": -7.3, "PBEsol": -5.9, "RPBE": -3.7, "spread": 3.6}, "400 °C": {"r²SCAN": -4.1, "PBEsol": -3.0, "RPBE": -1.1, "spread": 3.0}}}, "log10 of the defect's own diffusion coefficient at 300 °C, in cm²/s": {"r²SCAN": -23.3, "PBEsol": -22.0, "RPBE": -19.8}, "limiting saddle, in r²SCAN": {"moving atoms": [{"element": "Pt", "off the straight line": 0.12, "neighbours": {"Al": "1 at 2.39, 1 at 2.47, 1 at 2.57, 1 at 2.61, 1 at 2.79, 1 at 2.96", "Pt": "1 at 2.78"}, "Bader charge": -2.5, "Bader volume": 32.3}, {"element": "Al", "off the straight line": 0.06, "neighbours": {"Pt": "1 at 2.47, 1 at 3.24", "Al": "2 at 2.69, 1 at 2.70, 2 at 2.89, 1 at 2.92, 1 at 3.26"}, "Bader charge": 0.42, "Bader volume": 17.0}], "structure": {"elements, in order": "Al82Pt52", "positions": [[0.0683, -0.1627, -0.2105], [-0.2202, 2.561, 3.3962], [2.0595, 1.1726, 3.7349], [-0.0416, -0.0147, 5.3314], [0.0029, 2.4275, 8.5429], [2.1051, 1.2359, 6.9925], [0.0045, 0.0023, 10.3895], [-0.0011, 2.4603, 13.6978], [2.1071, 1.2204, 12.208], [-2.1119, 3.6639, -0.0816], [-2.1299, 6.075, 3.3782], [0.0123, 4.9834, 1.8384], [-2.1303, 3.6614, 5.2398], [-2.1057, 6.0781, 8.5625], [0.0003, 4.877, 7.0248], [-2.1054, 3.6489, 10.3871], [-2.0985, 6.0747, 13.7487], [0.0106, 4.8686, 12.2195], [-4.201, 7.3138, -0.138], [-4.1968, 9.4458, 3.4225], [-2.0343, 8.5024, 1.8217], [-4.2172, 7.2851, 5.2646], [-4.2143, 9.7428, 8.5404], [-2.1037, 8.5112, 7.0269], [-4.2067, 7.3007, 10.3904], [-4.1745, 9.7333, 13.7898], [-2.1099, 8.5186, 12.2193], [4.0731, -0.0346, 0.0924], [4.3586, 2.5354, 3.3227], [6.3263, 1.2116, 1.8184], [4.2252, -0.0042, 5.2931], [4.2023, 2.4289, 8.5366], [6.3297, 1.2124, 7.0244], [4.2055, 0.0037, 10.3799], [4.236, 2.4234, 13.738], [6.3162, 1.2132, 12.2137], [2.2053, 3.7173, -0.1748], [2.1282, 6.0979, 3.3613], [4.2227, 4.8864, 1.8148], [2.1036, 3.6387, 5.2328], [2.1063, 6.0803, 8.5541], [4.2067, 4.8719, 7.019], [2.1067, 3.6472, 10.385], [2.1245, 6.1202, 13.7368], [4.2151, 4.8621, 12.196], [0.0106, 7.3094, -0.0248], [0.0089, 9.7395, 3.3638], [2.0931, 8.5322, 1.8246], [0.0053, 7.2942, 5.1982], [0.0037, 9.7258, 8.5568], [2.0983, 8.5041, 7.0338], [-0.0022, 7.2963, 10.3754], [-0.0164, 9.7398, 13.7456], [2.0942, 8.5251, 12.2084], [8.4223, 0.0125, -0.0212], [8.392, 2.4571, 3.3742], [10.3878, 1.1394, 1.8591], [8.4121, 0.0021, 5.1816], [8.423, 2.4327, 8.5678], [10.5004, 1.2077, 7.0328], [8.4236, 0.0015, 10.3807], [8.4113, 2.4151, 13.764], [10.5398, 1.2156, 12.2457], [6.3042, 3.6519, 0.0477], [6.3145, 6.1049, 3.3516], [8.4189, 4.8832, 1.8353], [6.3195, 3.6578, 5.1995], [6.3182, 6.0769, 8.5577], [8.4192, 4.8582, 7.0381], [6.3225, 3.6435, 10.3894], [6.336, 6.0454, 13.711], [8.4343, 4.8538, 12.2151], [4.2082, 7.307, 0.0429], [4.2114, 9.6947, 3.3677], [6.3541, 8.6588, 1.7976], [4.204, 7.2899, 5.199], [4.2064, 9.7259, 8.5613], [6.3056, 8.5048, 7.0265], [4.2153, 7.2973, 10.387], [4.2042, 9.7117, 13.7473], [6.3333, 8.5124, 12.2038], [0.3041, 2.1767, 0.9002], [0.0158, 2.4134, 6.0245], [2.1063, 1.2206, 9.5079], [-0.009, 2.4373, 11.2282], [2.0708, 1.3013, 14.6964], [-2.1145, 6.0901, 0.8815], [-0.0001, 4.8793, 4.328], [-2.1118, 6.0826, 6.0673], [0.0009, 4.8643, 9.5116], [-2.0977, 6.0807, 11.2595], [0.0086, 4.8237, 14.767], [-4.4002, 10.9384, 1.5702], [-2.0844, 8.4925, 4.3287], [-4.2197, 9.8012, 5.9985], [-2.1097, 8.514, 9.5149], [-4.2088, 9.7311, 11.2582], [-2.1113, 8.511, 14.7365], [4.2383, 2.4462, 0.8608], [6.306, 1.2139, 4.3338], [4.1787, 2.4155, 6.0107], [6.3138, 1.2191, 9.5141], [4.217, 2.4336, 11.2407], [6.3062, 1.1995, 14.7093], [2.1097, 6.0913, 0.8588], [4.2069, 4.8753, 4.3328], [2.0996, 6.0784, 6.0521], [4.209, 4.8601, 9.5063], [2.1043, 6.0781, 11.2539], [4.2544, 4.908, 14.6886], [-0.0238, 9.7467, 0.8606], [2.1032, 8.5145, 4.3316], [0.0018, 9.7205, 6.0574], [2.1078, 8.5095, 9.5306], [-0.0097, 9.7306, 11.2476], [2.1004, 8.5284, 14.7045], [8.4323, 2.4461, 0.8702], [10.5105, 1.2104, 4.332], [8.4196, 2.4329, 6.0673], [10.5316, 1.2171, 9.5168], [8.4348, 2.4203, 11.267], [10.6531, 1.2485, 14.8116], [6.3519, 6.1286, 0.8668], [8.4144, 4.8712, 4.3379], [6.3185, 6.0782, 6.0698], [8.4312, 4.8572, 9.5261], [6.3253, 6.0771, 11.2241], [8.4233, 4.8521, 14.711], [4.2083, 9.7309, 0.8584], [6.298, 8.4894, 4.3355], [4.1914, 9.7203, 6.0589], [6.3205, 8.5181, 9.5127], [4.2157, 9.7377, 11.2595], [6.3175, 8.4474, 14.6939]]}}}, "along c": {"the hops in one period of r²SCAN's route, each in some orientation and sense": [13, 4, 4, 13, 2, 3, 11, 12, 1, 1, 12, 11, 3, 2], "limiting hop": {"r²SCAN": 13, "PBEsol": 13, "RPBE": 13}, "migration barrier, eV": {"r²SCAN": 3.35, "PBEsol": 3.28, "RPBE": 2.98, "spread": "0.37 eV, or 11% of their mean size"}, "form 1 isn't on this route, whose barrier from its own lowest form is, in eV": {"r²SCAN": 3.29, "PBEsol": 3.2, "RPBE": 2.92}, "activation energy, with its formation, eV": {"r²SCAN": 6.66, "PBEsol": 6.31, "RPBE": 5.83, "spread": "0.84 eV, or 13% of their mean size"}, "r²SCAN migration volume": 9.8, "rates": {"r²SCAN unstable mode, i THz": 3.1, "r²SCAN Vineyard prefactor from form 1, in the fixed cell, THz": 4.0, "modes too soft to be harmonic, which count as 1.0 THz, with a slightly unstable one negative": [0.8], "prefactor with thermal expansion, as used, THz": 150.0, "log10 of the passages over one such saddle each way, per second, over the number of defects in the lowest form": {"100 °C": {"r²SCAN": -31.1, "PBEsol": -30.2, "RPBE": -26.1, "spread": 5.0}, "300 °C": {"r²SCAN": -15.3, "PBEsol": -14.7, "RPBE": -12.1, "spread": 3.2}, "400 °C": {"r²SCAN": -10.9, "PBEsol": -10.4, "RPBE": -8.2, "spread": 2.7}}}, "log10 of the defect's own diffusion coefficient at 300 °C, in cm²/s": {"r²SCAN": -30.5, "PBEsol": -29.7, "RPBE": -27.1}, "limiting saddle, in r²SCAN": {"moving atoms": [{"element": "Pt", "off the straight line": 0.06, "neighbours": {"Al": "2 at 2.34, 1 at 2.41, 1 at 2.44"}}], "structure": {"elements, in order": "Al82Pt52", "positions": [[-0.0098, -0.107, -0.1535], [-0.2115, 2.554, 3.2022], [2.0987, 1.2202, 2.001], [-0.1004, -0.2068, 5.2287], [0.0534, 2.401, 8.4849], [2.2775, 1.1169, 7.1017], [0.0091, -0.0069, 10.3857], [-0.0048, 2.4346, 13.627], [2.1178, 1.2091, 12.2353], [-2.2146, 3.7104, -0.1488], [-2.133, 6.1104, 3.3758], [-0.0023, 5.0443, 1.8552], [-2.0857, 3.636, 5.1186], [-2.1175, 6.0758, 8.565], [0.0174, 4.979, 7.0125], [-2.0965, 3.6422, 10.388], [-2.1208, 6.1032, 13.7464], [0.0005, 4.868, 12.2141], [-4.2123, 7.3238, 0.0323], [-4.2266, 9.5647, 3.383], [-2.0847, 8.5198, 1.8248], [-4.1896, 7.2696, 5.2458], [-4.2173, 9.691, 8.5682], [-2.091, 8.4855, 7.0229], [-4.2077, 7.2936, 10.3988], [-4.2008, 9.7223, 13.7612], [-2.099, 8.517, 12.2124], [4.1902, 0.0126, 0.0059], [4.3454, 2.5258, 3.383], [6.3213, 1.1932, 1.8248], [4.2121, -0.0001, 5.2942], [4.2407, 2.4545, 8.5682], [6.3478, 1.2158, 7.0229], [4.2147, -0.0015, 10.3749], [4.2219, 2.4246, 13.7612], [6.3165, 1.207, 12.2124], [2.1938, 3.7097, -0.1535], [2.1506, 6.1091, 3.3669], [4.2169, 4.9006, 1.8237], [2.2349, 3.838, 5.2287], [2.1321, 6.0965, 8.5692], [4.2322, 4.8858, 7.0378], [2.1165, 3.6432, 10.3857], [2.1034, 6.0985, 13.7423], [4.2148, 4.8554, 12.2084], [-0.003, 7.3002, -0.0294], [0.0024, 9.7259, 3.3599], [2.0866, 8.5225, 1.8269], [-0.0121, 7.3045, 5.1451], [-0.0062, 9.7308, 8.5581], [2.0768, 8.5282, 7.0521], [0.0009, 7.2772, 10.3659], [-0.0109, 9.7335, 13.7417], [2.0947, 8.5179, 12.2087], [8.4184, 0.0002, -0.0294], [8.3837, 2.4398, 3.3758], [10.3724, 1.1276, 1.8552], [8.4101, 0.0059, 5.1451], [8.4215, 2.4436, 8.565], [10.4389, 1.1432, 7.0125], [8.4403, 0.0084, 10.3659], [8.3961, 2.4328, 13.7464], [10.5264, 1.2133, 12.2141], [6.2933, 3.6338, 0.0322], [6.353, 6.0593, 3.3358], [8.4301, 4.8601, 1.8288], [6.3516, 3.6412, 5.2458], [6.3367, 6.0687, 8.5629], [8.4333, 4.8583, 7.0332], [6.3217, 3.6448, 10.3987], [6.3179, 6.0796, 13.7134], [8.4246, 4.8633, 12.2056], [4.2035, 7.3003, 0.0075], [4.2087, 9.6738, 3.3669], [6.2884, 8.4886, 1.8237], [4.2163, 7.2929, 5.2029], [4.2104, 9.6961, 8.5692], [6.3089, 8.4828, 7.0378], [4.2106, 7.2962, 10.396], [4.1943, 9.72, 13.7423], [6.3265, 8.513, 12.2084], [-0.0127, 2.4392, 0.6677], [1.028, 1.8384, 5.1382], [2.1127, 1.2121, 9.5346], [0.0032, 2.43, 11.2073], [2.0179, 1.2668, 14.795], [-2.114, 6.0912, 0.8677], [0.0111, 4.8395, 4.3414], [-2.0909, 6.0445, 6.0626], [0.0124, 4.8297, 9.4694], [-2.0877, 6.0698, 11.2533], [-0.0083, 4.7726, 14.7823], [-4.2316, 9.7809, 0.9319], [-2.1058, 8.534, 4.3235], [-4.2045, 9.7321, 6.034], [-2.1044, 8.5049, 9.5213], [-4.2042, 9.7299, 11.2648], [-2.1188, 8.5275, 14.7194], [4.1557, 2.422, 0.9318], [6.2985, 1.2044, 4.3235], [4.2116, 2.4229, 6.034], [6.3244, 1.2177, 9.5213], [4.2136, 2.4237, 11.2648], [6.2976, 1.2189, 14.7194], [2.1064, 6.0884, 0.8632], [4.2824, 4.8893, 4.3245], [2.0982, 6.1407, 6.0702], [4.2152, 4.8665, 9.5279], [2.0959, 6.0678, 11.2557], [4.2408, 4.8781, 14.7027], [-0.0056, 9.7304, 0.8582], [2.1037, 8.5126, 4.3266], [0.0056, 9.724, 6.0591], [2.1012, 8.5141, 9.5473], [-0.0016, 9.7282, 11.2472], [2.0999, 8.5148, 14.6988], [8.4099, 2.4329, 0.8677], [10.5565, 1.2184, 4.3414], [8.4618, 2.4363, 6.0626], [10.5656, 1.2221, 9.4694], [8.4416, 2.4208, 11.2533], [10.6047, 1.2686, 14.7823], [6.3226, 6.0769, 0.8378], [8.4296, 4.8604, 4.3294], [6.3307, 6.0722, 6.0702], [8.4341, 4.8578, 9.5283], [6.3182, 6.0794, 11.2342], [8.3829, 4.8874, 14.6989], [4.2045, 9.7225, 0.8633], [6.331, 8.4375, 4.3245], [4.1551, 9.7034, 6.0702], [6.3171, 8.5071, 9.5279], [4.2171, 9.7419, 11.2557], [6.3199, 8.4791, 14.7027]]}}}}, "for reference, copper's vacancy, calculated alike": {"migration barrier, eV": {"r²SCAN": 0.81, "PBEsol": 0.82, "RPBE": 0.69}, "activation energy, with its formation, eV": {"r²SCAN": 1.96, "PBEsol": 2.07, "RPBE": 1.68}}, "doubts": ["Some of these results are doubtful; see the notes after them."], "notes_on_the_results": {"doubts": ["The potential's search left paths untried or unsettled that might be lower."]}, "run_times": ["r²SCAN relaxation of the crystal, and its stresses in each functional, in our DFT code (5 atoms): 61 s on 16 vCPUs (AMD EPYC).", "r²SCAN relaxation in our DFT code (135 atoms): 9 s on one H200.", "r²SCAN single point, with a search for lower electronic states, in our DFT code (135 atoms): 25 s on one H200.", "PBEsol single point, with a search for lower electronic states, in our DFT code (135 atoms): 12 s on one H200.", "RPBE single point, with a search for lower electronic states, in our DFT code (135 atoms): 14 s on one H200.", "r²SCAN vibrations in our DFT code, 2 runs (135 atoms): 17 to 21 s each on one H200.", "search for forms and paths on a learned potential (134 atoms): 6,093 s on 16 vCPUs (Intel Xeon).", "r²SCAN single points on proposed structures in our DFT code, 9 runs (134 atoms): 58 to 797 s each on 16 vCPUs (AMD EPYC, Intel Xeon).", "r²SCAN relaxation in our DFT code, 8 runs (134 atoms): 130 to 438 s each on 16 vCPUs (AMD EPYC 9755, Intel Xeon, Intel Xeon 6975P-C).", "r²SCAN climbing-image elastic band in our DFT code, 2 runs (134 atoms): 2,125 to 3,656 s each on 16 vCPUs (Intel Xeon).", "r²SCAN climbing-image elastic band in our DFT code, 20 runs (134 atoms): 27 to 54 s each on one H100.", "r²SCAN relaxation in our DFT code, 9 runs (134 atoms): 10 to 17 s each on one H100.", "r²SCAN single point, with a search for lower electronic states, in our DFT code, 18 runs (134 atoms): 23 to 42 s each on one H100.", "PBEsol single point, with a search for lower electronic states, in our DFT code, 17 runs (134 atoms): 14 to 28 s each on one H100.", "RPBE single point, with a search for lower electronic states, in our DFT code, 16 runs (134 atoms): 14 to 28 s each on one H100.", "RPBE single point, with a search for lower electronic states, in our DFT code, 12 runs (134 atoms): 105 to 675 s each on 16 vCPUs (AMD EPYC, AMD EPYC 9755, Intel Xeon, Intel Xeon 6975P-C, Intel Xeon Platinum 8488C).", "r²SCAN vibrations, for some of the atoms, in our DFT code, 18 runs (134 atoms): 199 to 252 s each on one H100.", "r²SCAN single point, with a search for lower electronic states, in our DFT code, 10 runs (134 atoms): 551 to 964 s each on 16 vCPUs (AMD EPYC 9755, Intel Xeon, Intel Xeon 6975P-C, Intel Xeon Platinum 8488C).", "PBEsol single point, with a search for lower electronic states, in our DFT code, 11 runs (134 atoms): 110 to 738 s each on 16 vCPUs (AMD EPYC, AMD EPYC 9755, Intel Xeon, Intel Xeon 6975P-C).", "r²SCAN vibrations, for some of the atoms, in our DFT code, 12 runs (134 atoms): 5,713 to 17,637 s each on 16 vCPUs (AMD EPYC, AMD EPYC 9755, Intel Xeon, Intel Xeon 6975P-C).", "search for forms and paths on a learned potential (134 atoms): 4,584 s on 32 vCPUs (AMD EPYC).", "r²SCAN single points on proposed structures in our DFT code, 2 runs (134 atoms): 14 to 20 s each on one H100."]}